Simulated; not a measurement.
{"series": "Mo at the Σ5 (001) twist boundary of fcc metals", "what_changes": "the host", "about": "These values are gathered from the members' own records, and the series may have further members that aren't given here. A pair of members is compared in the methods that have both. The methods disagree on it if two put it in opposite orders, each by more than any stated margin, and it's otherwise too close to tell if one is within that margin. Signs are counted likewise. A percentage is null where the mean size is within the margin. Agreement between methods doesn't show that they're right.", "quantities": [{"quantity": "segregation energy, in eV: the guest's lowest form at the boundary less its lowest in the bulk, so negative where it's bound", "methods_and_checks": ["r²SCAN relaxations, from a learned potential's search, with the other methods as single points on those structures, scaled to their own lattices. They're at 0 K, with one guest in a small periodic cell. In our tests on 14 cases in metals, twice the area moved the lowest segregation energy by 0.04 eV on average (6% of the mean size, and at most 0.20 eV), and the change in the work of separation by 0.05 eV on average (5% of the mean size, and at most 0.39 eV). Harder searches on other potentials found a form over 0.05 eV lower, in the bulk or at the boundary, in none of 40 random cases, and on the faces in 1 of 40. This sort missed its lab check, of segregation energies in metals. Differences between guests' enthalpies in one metal were off by 0.43 eV, or 139% of their measured size. The median of three of our higher-energy boundaries stood for a polycrystal. Ours is the lowest site's energy at 0 K, while a measurement is made hot, and averages over many sites."], "members": [{"member": "Rh", "r²SCAN": -0.16, "PBEsol": -0.17, "RPBE": -0.15}, {"member": "Ir", "r²SCAN": -0.19, "PBEsol": -0.19, "RPBE": -0.18}], "agreement": {"margin": 0.05, "all methods": {"on_each_member's_sign": {"agree": 2, "disagree": 0}, "on_each_pair's_order": {"agree": 0, "disagree": 0, "too_close_to_tell": 1}}, "PBEsol against r²SCAN": {"on_each_member's_sign": {"agree": 2, "disagree": 0}, "on_each_pair's_order": {"agree": 0, "disagree": 0, "too_close_to_tell": 1}, "mean_difference": -0.005, "mean_absolute_difference_as_percent_of_the_mean_size": 2.9, "mean_absolute_difference_in_changes_between_members_as_percent_of_their_mean_size": null}, "RPBE against r²SCAN": {"on_each_member's_sign": {"agree": 2, "disagree": 0}, "on_each_pair's_order": {"agree": 0, "disagree": 0, "too_close_to_tell": 1}, "mean_difference": 0.01, "mean_absolute_difference_as_percent_of_the_mean_size": 5.7, "mean_absolute_difference_in_changes_between_members_as_percent_of_their_mean_size": null}}}, {"quantity": "change in the ideal work of separation, in eV for each guest, when the boundary is parted into two free faces, with the guest in its lowest form on or just under either face", "methods_and_checks": ["r²SCAN relaxations, from a learned potential's search, with the other methods as single points on those structures, scaled to their own lattices. They're at 0 K, with one guest in a small periodic cell. In our tests on 14 cases in metals, twice the area moved the lowest segregation energy by 0.04 eV on average (6% of the mean size, and at most 0.20 eV), and the change in the work of separation by 0.05 eV on average (5% of the mean size, and at most 0.39 eV). Harder searches on other potentials found a form over 0.05 eV lower, in the bulk or at the boundary, in none of 40 random cases, and on the faces in 1 of 40. This sort passed its lab check, of the sign of a guest's effect on cohesion in metals. Most of those measurements are loose, and the size of the change is unchecked."], "members": [{"member": "Rh", "r²SCAN": -0.21, "PBEsol": -0.18, "RPBE": -0.19}, {"member": "Ir", "r²SCAN": -0.13, "PBEsol": -0.1, "RPBE": -0.12}], "agreement": {"margin": 0.05, "all methods": {"on_each_member's_sign": {"agree": 2, "disagree": 0}, "on_each_pair's_order": {"agree": 1, "disagree": 0}}, "PBEsol against r²SCAN": {"on_each_member's_sign": {"agree": 2, "disagree": 0}, "on_each_pair's_order": {"agree": 1, "disagree": 0}, "mean_difference": 0.03, "mean_absolute_difference_as_percent_of_the_mean_size": 17.6, "mean_absolute_difference_in_changes_between_members_as_percent_of_their_mean_size": 0.0}, "RPBE against r²SCAN": {"on_each_member's_sign": {"agree": 2, "disagree": 0}, "on_each_pair's_order": {"agree": 1, "disagree": 0}, "mean_difference": 0.015, "mean_absolute_difference_as_percent_of_the_mean_size": 8.8, "mean_absolute_difference_in_changes_between_members_as_percent_of_their_mean_size": 12.5}}}]}